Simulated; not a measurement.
{"series": "added HX (1.0 per nm², or 2 for each (1×1) cell of the unreconstructed face), on hydroxylated bixbyite Y₂O₃(111), with 3.1 bridging OH per nm²", "what_changes": "the halogen X", "about": "These values are gathered from the members' own records, and the series may have further members that aren't given here. A pair of members is compared in the methods that have both. The methods disagree on it if two put it in opposite orders, each by more than any stated margin, and it's otherwise too close to tell if one is within that margin. Signs are counted likewise. A percentage is null where the mean size is within the margin. Agreement between methods doesn't show that they're right.", "quantities": [{"quantity": "the mean energy of HX(g) → HX(surface, split or whole), in eV", "methods_and_checks": ["r²SCAN+rVV10, on the lowest structures that a search on learned potentials and DFT's relaxations found. A mean or a change counts from the starting surface. RPBE, rev-vdW-DF2 and HSE06 are single points on the r²SCAN+rVV10 structures and lattice, and of those only rev-vdW-DF2 has dispersion. The cell keeps the untreated lattice, so a modified layer can be strained. Energies have no zero-point, thermal or spin–orbit terms, and none is a barrier. These values haven't been checked against measurements."], "members": [{"member": "F", "note": "Back bonds broken in the cell: 2 (1 of them to the starting surface's bridging OH, NHₓ or F). Added atoms that lie beneath a neighbour, other than H on N, O or a halogen: 0. Still whole: 0 of the 2 HF. New bonds among the surface's own atoms: 2 Y–O.", "r²SCAN+rVV10": -2.43, "RPBE": -1.73, "rev-vdW-DF2": -2.18, "HSE06": -2.14}, {"member": "Cl", "note": "Back bonds broken in the cell: 2 (1 of them to the starting surface's bridging OH, NHₓ or F). Added atoms that lie beneath a neighbour, other than H on N, O or a halogen: 0. Still whole: 0 of the 2 HCl. New bonds among the surface's own atoms: 2 Y–O.", "r²SCAN+rVV10": -2.77, "RPBE": -1.87, "rev-vdW-DF2": -2.46, "HSE06": -2.45}], "agreement": {"margin": 0.03, "all methods": {"on_each_member's_sign": {"agree": 2, "disagree": 0}, "on_each_pair's_order": {"agree": 1, "disagree": 0}}, "RPBE against r²SCAN+rVV10": {"on_each_member's_sign": {"agree": 2, "disagree": 0}, "on_each_pair's_order": {"agree": 1, "disagree": 0}, "mean_difference": 0.8, "mean_absolute_difference_as_percent_of_the_mean_size": 30.8, "mean_absolute_difference_in_changes_between_members_as_percent_of_their_mean_size": 58.8}, "rev-vdW-DF2 against r²SCAN+rVV10": {"on_each_member's_sign": {"agree": 2, "disagree": 0}, "on_each_pair's_order": {"agree": 1, "disagree": 0}, "mean_difference": 0.28, "mean_absolute_difference_as_percent_of_the_mean_size": 10.8, "mean_absolute_difference_in_changes_between_members_as_percent_of_their_mean_size": 17.6}, "HSE06 against r²SCAN+rVV10": {"on_each_member's_sign": {"agree": 2, "disagree": 0}, "on_each_pair's_order": {"agree": 1, "disagree": 0}, "mean_difference": 0.305, "mean_absolute_difference_as_percent_of_the_mean_size": 11.7, "mean_absolute_difference_in_changes_between_members_as_percent_of_their_mean_size": 8.8}}}, {"quantity": "the rise of the vacuum level over the slab's inside, in eV", "methods_and_checks": ["r²SCAN+rVV10, on the lowest structures that a search on learned potentials and DFT's relaxations found. A mean or a change counts from the starting surface. RPBE, rev-vdW-DF2 and HSE06 are single points on the r²SCAN+rVV10 structures and lattice, and of those only rev-vdW-DF2 has dispersion. The cell keeps the untreated lattice, so a modified layer can be strained. Energies have no zero-point, thermal or spin–orbit terms, and none is a barrier. These values haven't been checked against measurements. A rebuilt layer's shift of levels depends on the structure that its search ended in, which all the methods share. In 76 such layers a second search moved it by a mean 22% (0.24 eV) in r²SCAN+rVV10, and by up to 2 eV, with a change of sign. It moved 78 plain overlayers' shifts by a mean 4%, and seven of those by 0.05 to 0.5 eV."], "members": [{"member": "F", "r²SCAN+rVV10": -0.12, "RPBE": -0.1, "rev-vdW-DF2": -0.12, "HSE06": -0.12}, {"member": "Cl", "r²SCAN+rVV10": 0.3, "RPBE": 0.31, "rev-vdW-DF2": 0.28, "HSE06": 0.31}], "agreement": {"margin": 0.03, "all methods": {"on_each_member's_sign": {"agree": 2, "disagree": 0}, "on_each_pair's_order": {"agree": 1, "disagree": 0}}, "RPBE against r²SCAN+rVV10": {"on_each_member's_sign": {"agree": 2, "disagree": 0}, "on_each_pair's_order": {"agree": 1, "disagree": 0}, "mean_difference": 0.015, "mean_absolute_difference_as_percent_of_the_mean_size": 7.1, "mean_absolute_difference_in_changes_between_members_as_percent_of_their_mean_size": 2.4}, "rev-vdW-DF2 against r²SCAN+rVV10": {"on_each_member's_sign": {"agree": 2, "disagree": 0}, "on_each_pair's_order": {"agree": 1, "disagree": 0}, "mean_difference": -0.01, "mean_absolute_difference_as_percent_of_the_mean_size": 4.8, "mean_absolute_difference_in_changes_between_members_as_percent_of_their_mean_size": 4.8}, "HSE06 against r²SCAN+rVV10": {"on_each_member's_sign": {"agree": 2, "disagree": 0}, "on_each_pair's_order": {"agree": 1, "disagree": 0}, "mean_difference": 0.005, "mean_absolute_difference_as_percent_of_the_mean_size": 2.4, "mean_absolute_difference_in_changes_between_members_as_percent_of_their_mean_size": 2.4}}}, {"quantity": "the energy to take off H₂O(g), in eV", "methods_and_checks": ["r²SCAN+rVV10. Each value is one local removal from the lowest structure that a search found, with ligands from within 5 Å. What stays behind was only relaxed, so a value is an upper bound, and can jump by several eV between members with the atom that was within reach and how well its hole heals. All the methods share those structures, so their agreement doesn't make such a jump a trend in etching. None has been checked against a measurement. RPBE, rev-vdW-DF2 and HSE06 are single points on the r²SCAN+rVV10 structures and lattice, and of those only rev-vdW-DF2 has dispersion. The cell keeps the untreated lattice, so a modified layer can be strained. Energies have no zero-point, thermal or spin–orbit terms, and none is a barrier."], "members": [{"member": "F", "note": "Bonds cut: 2 Y–O and 1 O–H. It had 1 of its 2 ligands, and took 1 from other atoms. With the rest in its lowest known form it would be 1.75 eV in r²SCAN+rVV10.", "r²SCAN+rVV10": 1.96, "RPBE": 1.43, "rev-vdW-DF2": 1.78, "HSE06": 1.69}, {"member": "Cl", "note": "Bonds cut: 2 Y–O and 1 O–H. It had 1 of its 2 ligands, and took 1 from other atoms.", "r²SCAN+rVV10": 2.02, "RPBE": 1.44, "rev-vdW-DF2": 1.83, "HSE06": 1.73}], "agreement": {"margin": 0.03, "all methods": {"on_each_member's_sign": {"agree": 2, "disagree": 0}, "on_each_pair's_order": {"agree": 0, "disagree": 0, "too_close_to_tell": 1}}, "RPBE against r²SCAN+rVV10": {"on_each_member's_sign": {"agree": 2, "disagree": 0}, "on_each_pair's_order": {"agree": 0, "disagree": 0, "too_close_to_tell": 1}, "mean_difference": -0.555, "mean_absolute_difference_as_percent_of_the_mean_size": 27.9, "mean_absolute_difference_in_changes_between_members_as_percent_of_their_mean_size": 83.3}, "rev-vdW-DF2 against r²SCAN+rVV10": {"on_each_member's_sign": {"agree": 2, "disagree": 0}, "on_each_pair's_order": {"agree": 1, "disagree": 0}, "mean_difference": -0.185, "mean_absolute_difference_as_percent_of_the_mean_size": 9.3, "mean_absolute_difference_in_changes_between_members_as_percent_of_their_mean_size": 16.7}, "HSE06 against r²SCAN+rVV10": {"on_each_member's_sign": {"agree": 2, "disagree": 0}, "on_each_pair's_order": {"agree": 1, "disagree": 0}, "mean_difference": -0.28, "mean_absolute_difference_as_percent_of_the_mean_size": 14.1, "mean_absolute_difference_in_changes_between_members_as_percent_of_their_mean_size": 33.3}}}]}